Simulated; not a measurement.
{"property": "nucleation of a metal on a surface: a small cluster", "metal": "Pd", "atoms": 3, "substrate": "4H-SiC(0001), with one H on each top Si atom", "series": ["Pd clusters on 4H-SiC(0001), with one H on each top Si atom, by the number of atoms", "Clusters of 3 atoms on 4H-SiC(0001), with one H on each top Si atom, by the metal", "Clusters of 3 Pd atoms, by the substrate"], "slab": "The slab was cut from the bulk crystal, with 4 bilayers and an H-capped back. The lowest bilayer and its H are held. Its cell has 120 atoms. It ends on a hexagonally stacked bilayer, which is one of this polytype's two sorts of terrace.", "method": "Plane-wave PAW DFT, with a dipole correction, a 2×2 k-mesh and 0.03 eV of Gaussian smearing, from which the energies are extrapolated to none. r²SCAN+rVV10 (cutoff 510 eV) chose the structures. PBEsol (510 eV) and rev-vdW-DF2 (510 eV) relaxed those again wherever they give a value, with no wider search. All are on r²SCAN+rVV10's lattice. In the DFT code each final energy had a search for lower electronic states with collinear spins, which doesn't try every magnetic order. There is no spin–orbit, zero-point or thermal term, and no vibrations were calculated. The free atom is in each method's lowest state, which needn't be the real atom's.", "search": "The learned potentials PET-MAD-S v1.6.0 and PET-OMat-S v1.0.0 (with D3) and a third one relaxed 530 random, grown and altered starts, and any that split or came within 4.3 Å of its periodic image was dropped. r²SCAN+rVV10 at 450 eV on a 1×1 k-mesh shifted off Γ began to relax 9 of their low structures, and went on with 4, of which 2 had the full settings. A potential also chose some of the relaxations' steps, but every structure here ends on DFT's own forces (at most 0.06 eV/Å, or 0.08 in the other relaxed methods).", "definitions": "On the learned potentials most of this metal's clusters break bonds of this surface, so flat and heaped ones aren't compared. The energies are of the lowest structure that was met by relaxing clusters onto the surface, and include any reaction, so the binding against free atoms is only a lower bound. A positive binding is a gain.", "known_errors": "This method missed our own marks against measurements. In r²SCAN+rVV10, dimers' binding on metals had a median error of 47% (0.09 eV; always guessing the measured median gives 34%), too strong in 6 of 14, with the right sign in 10 of 11 changes over 0.1 eV. Lone atoms' binding, nearly all on metals, had a median error of 26% (0.53 eV; always guessing the measured median gives 15%), too strong in 21 of 26, with the right sign in 48 of 62 changes over 0.1 eV. Whether the flat cluster of six is the lower gave the observed wetting in 50 of 59 pairs, and wrongly said 'wets' in 9 and 'does not wet' in 0, while guessing that metals alone are wetted gets 50. No nitride, silica or passivated face was among these. A search of twice the effort from another seed, on 5 random pairs of this sort, ended over 0.1 eV lower for 3 of 10 structures and as much higher for 1 (by at most 0.6 eV, or 4% of that one's binding against free atoms).", "doubts": ["Bulk Pd is magnetic in r²SCAN+rVV10, which the real metal isn't.", "Some of these results are doubtful; see the notes after them."], "energies_eV": {"binding per atom, against lone adatoms": {"r²SCAN+rVV10": 0.64, "PBEsol": 0.6, "rev-vdW-DF2": 0.61}, "energy per atom over the bulk metal": {"r²SCAN+rVV10": 1.07, "PBEsol": 0.8, "rev-vdW-DF2": 0.98}, "binding per atom, against free atoms": {"r²SCAN+rVV10": 3.36, "PBEsol": 3.64, "rev-vdW-DF2": 3.04}}, "agreement_on_the_sign": {"binding per atom, against lone adatoms": "all 3 methods agree"}, "structures_in_r²SCAN+rVV10": {"surface_cell_ang": [[10.65, 0.0], [-5.33, 9.22]], "lowest": {"shape": "planar", "distances_between_neighbours_ang": [2.7, 2.7, 2.7], "each_atom's_nearest_in_the_slab_ang": ["H 1.76, H 1.80, Si 2.50, Si 2.58", "H 1.76, H 1.80, Si 2.50, Si 2.58", "H 1.76, H 1.80, Si 2.50, Si 2.58"], "heights_over_the_clean_slab's_highest_atom_but_H_ang": [2.08, 2.08, 2.08], "slab_bonds_parted": {"H–Si": 1}, "largest_move_of_a_slab_atom_but_H_ang": 0.12, "bader_charge_e": -0.27, "atoms'_Hirshfeld_moments_muB": [0.0, 0.0, 0.0], "moment_of_the_cell_muB": 0.0, "highest_filled_and_lowest_empty_level_on_the_mesh_from_the_vacuum_eV": [-5.37, -3.22], "binding_within_the_cluster_lifted_off_and_frozen_eV": 3.8, "binding_of_that_frozen_cluster_to_the_slab_eV": 6.29, "distance_to_its_periodic_image_ang": 8.0, "atoms_from_its_middle_ang": ["Pd -1.46 -0.56 0.00", "Pd 1.21 -0.98 0.00", "Pd 0.24 1.54 0.00"], "nearest_slab_atoms_ang": ["H 0.05 3.22 -0.50", "H 2.76 -1.66 -0.50", "H -2.81 -1.57 -0.50", "H 0.00 0.00 0.90", "Si 0.00 0.00 -1.95", "H -2.70 1.53 -0.58", "H 2.68 1.58 -0.58", "H 0.03 -3.11 -0.58", "Si 0.01 3.03 -2.09", "Si 2.62 -1.53 -2.09", "Si -2.63 -1.51 -2.09", "C 1.77 0.02 -2.71", "C -0.87 -1.55 -2.71", "C -0.91 1.52 -2.71", "Si -2.67 1.53 -2.08", "Si 2.66 1.54 -2.08", "Si 0.01 -3.08 -2.08"]}}, "lone_adatom": {"binding_against_the_free_atom_eV": {"r²SCAN+rVV10": 2.72, "PBEsol": 3.04, "rev-vdW-DF2": 2.44}, "in_r²SCAN+rVV10": {"each_atom's_nearest_in_the_slab_ang": ["H 1.75, H 1.75, Si 2.41, Si 2.41"], "heights_over_the_clean_slab's_highest_atom_but_H_ang": [1.91], "largest_move_of_a_slab_atom_but_H_ang": 0.07, "bader_charge_e": -0.14, "atoms'_Hirshfeld_moments_muB": [0.0], "moment_of_the_cell_muB": 0.0, "highest_filled_and_lowest_empty_level_on_the_mesh_from_the_vacuum_eV": [-5.55, -3.12]}}, "free_atom's_unpaired_electrons": {"r²SCAN+rVV10": 0.0, "PBEsol": 0.0, "rev-vdW-DF2": 0.0, "HSE06+D3(BJ)": 0.0}, "bulk_metal_cohesive_energy_eV": {"r²SCAN+rVV10": 4.44, "PBEsol": 4.44, "rev-vdW-DF2": 4.02}, "clean_slab_in_r²SCAN+rVV10": {"band_edges_from_the_vacuum_on_a_3x3_mesh_through_Gamma_eV": [-6.13, -3.29]}, "other_runs": "Those of the lone adatom, the clean slab and the other references are in this pair's record of two atoms, and each smaller cluster's in its own.", "notes_on_the_results": {"doubts": ["On the learned potentials, bonds of the slab parted under 100% of the clusters of four that were let down on it. Such structures are many, so a lower one may well have been missed, for the lone adatom too."]}, "run_times": ["relaxations with a learned potential, and not DFT, 2 runs (123 atoms): 13 to 27 s each on one shared H100.", "search for a cluster's structures on the learned potential PET-MAD-S v1.6.0 (123 atoms): 947 s on 8 vCPUs (Intel Xeon).", "search for a cluster's structures on the learned potential PET-OMat-S v1.0.0 (123 atoms): 1,086 s on 8 vCPUs (AMD EPYC).", "r²SCAN+rVV10 points of a first look at a cluster, in the DFT code, 6 runs (123 atoms): 10 to 11 s each on one H100.", "r²SCAN+rVV10 points of a first look at a cluster (first steps chosen on PET-MAD-S v1.6.0, corrected to them), in the DFT code (123 atoms): 20 s on one H100.", "r²SCAN+rVV10 points of a first look at a cluster (first steps chosen on PET-OMat-S v1.0.0, corrected to them), in the DFT code, 2 runs (123 atoms): 17 to 19 s each on one H100.", "r²SCAN+rVV10 points that relax a cluster, in the DFT code, 2 runs (123 atoms): 8 to 9 s each on one H100.", "r²SCAN+rVV10 points that relax a cluster (first steps chosen on PET-OMat-S v1.0.0, corrected to them), in the DFT code, 2 runs (123 atoms): 14 s each on one H100.", "r²SCAN+rVV10 points that relax a cluster, with the search for lower states, in the DFT code (123 atoms): 19 s on one H100.", "r²SCAN+rVV10 points that relax a cluster, with the search for lower states (first steps chosen on PET-OMat-S v1.0.0, corrected to them), in the DFT code (123 atoms): 26 s on one H100.", "PBEsol points that relax a cluster, with the search for lower states, in the DFT code (123 atoms): 24 s on one H100.", "rev-vdW-DF2 points that relax a cluster, with the search for lower states, in the DFT code (123 atoms): 16 s on one H100.", "r²SCAN+rVV10 single points of a cluster lifted off its slab, with the search for lower states, in the DFT code (3 atoms): 17 s on one H100."]}